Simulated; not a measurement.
{"property": "wetting of a surface by a metal: the energies of its first pseudomorphic layers", "metal": "Pd", "substrate": "Al(100)", "series": ["Whole layers on Al(100), by the metal", "Whole layers of Pd, by the substrate"], "slab": "The slab was cut from the bulk crystal, and its lowest 2 atoms are held. Its cell has 9 atoms.", "method": "Plane-wave PAW DFT, with a dipole correction, a 17×17 k-mesh and 0.15 eV of Gaussian smearing, from which the energies are extrapolated to none. r²SCAN+rVV10 (cutoff 450 eV) chose the structures. PBEsol (420 eV), rev-vdW-DF2 (420 eV) and RPBE (420 eV) relaxed those again wherever they give a value, with no wider search. Each of these has its own lattice constant. In the DFT code each final energy had a search for lower electronic states with collinear spins, which doesn't try every magnetic order. There is no spin–orbit, zero-point or thermal term, and no vibrations were calculated. The free atom is in each method's lowest state, which needn't be the real atom's.", "search": "Each layer has one atom in the face's smallest cell. It was relaxed from each deep hollow of the best stack so far. The stacks of two and three were also built whole on the clean slab, with each layer in either of its two deepest places, and relaxed. Each method then relaxed the best again from a shifted start with no symmetry, while the other places may be saddles. The buried layer began as the first, with its atom and the substrate's top one swapped. The face's smallest cell allows nothing with a longer period, such as a slightly denser or looser layer, a dislocation, a ripple, or an alloy or antiferromagnetic order within a layer, any of which could lie lower. The clean face is unreconstructed too, which favours wetting where the real one reconstructs.", "definitions": "A layer's energy is the best stack's with it less the best without it, for each atom, over the unstrained bulk metal. If the first is negative, a whole layer is lower than large islands on this bare surface, so the metal wets it in equilibrium. If it's positive, this pseudomorphic layer alone doesn't wet.", "known_errors": "This method missed our own mark against measurements. In r²SCAN+rVV10 the first layer's sign gave the observed growth in 29 of 35 pairs, and wrongly said 'wets' in 1 and 'does not wet' in 5, while guessing that metals alone are wetted gets 29. Most of the latter misses are cobalt's. Real growth needn't be in equilibrium, and no nitride or carbide was among those pairs. On twelve of their own faces, metals' layers, which should be zero, were within 0.04 eV of it (about 1% of their cohesive energies). The smallest cell can hold a layer that isn't stable. ", "doubts": ["Bulk Pd is magnetic in r²SCAN+rVV10 and RPBE, which the real metal isn't."], "layers'_energies_over_the_bulk_metal_eV": {"layer 1": {"r²SCAN+rVV10": -1.01, "PBEsol": -1.04, "rev-vdW-DF2": -0.99, "RPBE": -1.14}, "layer 2": {"r²SCAN+rVV10": 0.2, "PBEsol": 0.23, "rev-vdW-DF2": 0.18, "RPBE": 0.15}, "layer 3": {"r²SCAN+rVV10": 0.09, "PBEsol": 0.08, "rev-vdW-DF2": 0.08, "RPBE": 0.06}}, "agreement_on_the_sign": {"layer 1": "all 4 methods agree", "layer 2": "all 4 methods agree", "layer 3": "all 4 methods agree"}, "first_layer's_change_of_the_surface_energy_J_per_m2": {"r²SCAN+rVV10": -2.03, "PBEsol": -2.07, "rev-vdW-DF2": -1.93, "RPBE": -2.2}, "first_layer's_binding_against_free_atoms_eV": {"r²SCAN+rVV10": 5.45, "PBEsol": 5.49, "rev-vdW-DF2": 5.01, "RPBE": 4.23}, "first_layer_buried_under_the_substrate's_top_layer_over_lying_on_it_eV": {"r²SCAN+rVV10": -0.38, "PBEsol": -0.42, "rev-vdW-DF2": -0.4, "RPBE": -0.23}, "free_atom's_unpaired_electrons": {"r²SCAN+rVV10": 0.0, "PBEsol": 0.0, "rev-vdW-DF2": 0.0, "RPBE": 0.0}, "bulk_metal_cohesive_energy_eV": {"r²SCAN+rVV10": 4.44, "PBEsol": 4.44, "rev-vdW-DF2": 4.02, "RPBE": 3.09}, "in_r²SCAN+rVV10": {"surface_cell_ang": [[2.821, 0.0], [0.0, 2.821]], "bulk_metal": "fcc, with a = 3.890 Å", "principal_strains_of_the_layers_percent": {"against its own fcc (100)": [2.5, 2.5]}, "clean_slab": {"work_function_eV": 4.38}, "with 1 layer": {"neighbours_beneath_from_the_first_layer_up": ["4 Al at 2.51 Å, and straight above Al at a depth of 3.57 Å"], "Hirshfeld_moments_from_the_first_layer_up_muB": [0.0], "top_layer's_d_band_centre_within_-10_to_8_eV_of_the_Fermi_level_eV": -2.78, "work_function_eV": 4.6, "atoms_ang": ["Al 0.000 0.000 2.000", "Al 1.410 1.410 3.995", "Al 0.000 0.000 5.999", "Al 1.410 1.410 7.990", "Al 0.000 0.000 9.999", "Al 1.410 1.410 12.000", "Al 0.000 0.000 13.988", "Al 1.410 1.410 16.012", "Al 0.000 0.000 18.061", "Pd 1.410 1.410 19.585"]}, "with 2 layers": {"neighbours_beneath_from_the_first_layer_up": ["4 Al at 2.53 Å, and straight above Al at a depth of 3.59 Å", "4 Pd at 2.79 Å, and straight above Al at a depth of 3.51 Å"], "Hirshfeld_moments_from_the_first_layer_up_muB": [0.0, 0.0], "top_layer's_d_band_centre_within_-10_to_8_eV_of_the_Fermi_level_eV": -1.54, "work_function_eV": 5.13, "atoms_ang": ["Al 0.000 0.000 2.000", "Al 1.410 1.410 3.995", "Al 0.000 0.000 5.991", "Al 1.410 1.410 7.972", "Al 0.000 0.000 9.968", "Al 1.410 1.410 11.951", "Al 0.000 0.000 13.932", "Al 1.410 1.410 15.957", "Al 0.000 0.000 17.996", "Pd 1.410 1.410 19.552", "Pd 2.821 2.821 21.505"]}, "with 3 layers": {"neighbours_beneath_from_the_first_layer_up": ["4 Al at 2.54 Å, and straight above Al at a depth of 3.62 Å", "4 Pd at 2.81 Å, and straight above Al at a depth of 3.54 Å", "4 Pd at 2.73 Å, and straight above Pd at a depth of 3.84 Å"], "Hirshfeld_moments_from_the_first_layer_up_muB": [0.0, 0.13, 0.17], "top_layer's_d_band_centre_within_-10_to_8_eV_of_the_Fermi_level_eV": -1.59, "work_function_eV": 5.16, "atoms_ang": ["Al 0.000 0.000 2.000", "Al 1.410 1.410 3.995", "Al 0.000 0.000 5.995", "Al 1.410 1.410 7.981", "Al 0.000 0.000 9.980", "Al 1.410 1.410 11.972", "Al 0.000 0.000 13.956", "Al 1.410 1.410 15.984", "Al 0.000 0.000 18.035", "Pd 1.410 1.410 19.603", "Pd 2.821 2.821 21.578", "Pd 4.232 4.232 23.447"]}, "with the buried layer": {"top_atoms_ang": ["Al 0.000 0.000 13.941", "Al 1.410 1.410 15.935", "Pd 0.000 0.000 17.651", "Al 1.410 1.410 19.440"]}}, "run_times": ["r²SCAN+rVV10 relaxation of a bulk metal in the DFT code, 2 runs (1 atoms): 7 to 9 s each on 8 vCPUs (AMD EPYC).", "r²SCAN+rVV10 relaxation of a clean slab (9 atoms): 28 s on 16 vCPUs (AMD EPYC).", "r²SCAN+rVV10 relaxation of whole layers, with the search for lower states, in the DFT code, 16 runs (10 to 12 atoms): 71 to 530 s each on 8 vCPUs (AMD EPYC, AMD EPYC 9755, Intel Xeon).", "r²SCAN+rVV10 relaxation of whole layers from a shifted start, with no symmetry, in the DFT code, 8 runs (10 to 12 atoms): 50 to 246 s each on 8 vCPUs (AMD EPYC).", "PBEsol relaxation of a bulk metal in the DFT code, 2 runs (1 atoms): 5 to 7 s each on 8 vCPUs (AMD EPYC).", "PBEsol relaxation of a clean slab (9 atoms): 7 s on 16 vCPUs (AMD EPYC).", "PBEsol relaxation of whole layers, with the search for lower states, in the DFT code, 4 runs (10 to 12 atoms): 34 to 85 s each on 8 vCPUs (AMD EPYC).", "PBEsol relaxation of whole layers from a shifted start, with no symmetry, in the DFT code, 4 runs (10 to 12 atoms): 23 to 82 s each on 8 vCPUs (AMD EPYC).", "rev-vdW-DF2 relaxation of a bulk metal in the DFT code, 2 runs (1 atoms): 6 to 9 s each on 8 vCPUs (AMD EPYC).", "rev-vdW-DF2 relaxation of a clean slab (9 atoms): 8 s on 16 vCPUs (AMD EPYC).", "rev-vdW-DF2 relaxation of whole layers, with the search for lower states, in the DFT code, 4 runs (10 to 12 atoms): 48 to 63 s each on 8 vCPUs (AMD EPYC).", "rev-vdW-DF2 relaxation of whole layers from a shifted start, with no symmetry, in the DFT code, 4 runs (10 to 12 atoms): 35 to 90 s each on 8 vCPUs (AMD EPYC).", "RPBE relaxation of a bulk metal in the DFT code, 2 runs (1 atoms): 6 to 12 s each on 8 vCPUs (AMD EPYC).", "RPBE relaxation of a clean slab (9 atoms): 6 s on 16 vCPUs (AMD EPYC).", "RPBE relaxation of whole layers, with the search for lower states, in the DFT code, 4 runs (10 to 12 atoms): 45 to 67 s each on 8 vCPUs (AMD EPYC).", "RPBE relaxation of whole layers from a shifted start, with no symmetry, in the DFT code, 4 runs (10 to 12 atoms): 36 to 126 s each on 8 vCPUs (AMD EPYC).", "r²SCAN+rVV10 single point of a clean slab, with the search for lower states, in the DFT code (9 atoms): 28 s on 16 vCPUs (AMD EPYC).", "r²SCAN+rVV10 states of a free atom in the DFT code (1 atoms): 108 s on 8 vCPUs (AMD EPYC).", "PBEsol single point of a clean slab, with the search for lower states, in the DFT code (9 atoms): 17 s on 16 vCPUs (AMD EPYC).", "PBEsol states of a free atom in the DFT code (1 atoms): 14 s on 8 vCPUs (AMD EPYC).", "rev-vdW-DF2 single point of a clean slab, with the search for lower states, in the DFT code (9 atoms): 21 s on 16 vCPUs (AMD EPYC).", "rev-vdW-DF2 states of a free atom in the DFT code (1 atoms): 28 s on 8 vCPUs (AMD EPYC).", "RPBE single point of a clean slab, with the search for lower states, in the DFT code (9 atoms): 20 s on 16 vCPUs (AMD EPYC).", "RPBE states of a free atom in the DFT code (1 atoms): 18 s on 8 vCPUs (AMD EPYC)."]}